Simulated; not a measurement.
{"series": "Adsorption of compounds of Ta on bare monoclinic ZrO₂(-111)", "what_changes": "the ligands", "about": "These values are gathered from the members' own records, and the series may have further members that aren't given here. A pair of members is compared in the methods that have both. The methods disagree on it if two put it in opposite orders, each by more than any stated margin, and it's otherwise too close to tell if one is within that margin. Signs are counted likewise. A percentage is null where the mean size is within the margin. Agreement between methods doesn't show that they're right.", "quantities": [{"quantity": "adsorption energy, in eV", "methods_and_checks": ["Plane-wave PAW DFT, with one adsorbate in a periodic slab's cell. A learned potential proposed the poses, r²SCAN+rVV10 relaxed the best, and the other functionals took its lowest structure, which they relaxed again on metals and left as it was elsewhere, so another form may be lower in them. Each value is for the lowest structure found in which the adsorbate stays whole, counted from the clean slab and the free adsorbate, and is negative for binding. A member that reacted in every start, or in effect in its lowest structure, is missing. Reactions weren't searched for and no barrier was calculated, so a member with no remark on a lower product may be only metastable too. Members can also differ in their cell, as each one's coverage shows, and unlike surfaces in their slab's thickness and in how fully they're ended."], "members": [{"member": "TaF5", "note": "0.8 per nm²; Ta bonded to the surface's O at 1.90 Å; counted from the monomer, though its vapour can be largely dimers; its class is unchecked against measurements", "r²SCAN+rVV10": -3.47, "rev-vdW-DF2": -2.95, "RPBE-D3": -2.56, "HSE06-D3": -3.52, "ωB97M-V": -3.6}, {"member": "TaCl5", "note": "0.8 per nm²; Ta bonded to the surface's O at 1.88 Å; its class is unchecked against measurements", "r²SCAN+rVV10": -3.43, "rev-vdW-DF2": -2.93, "RPBE-D3": -2.68, "HSE06-D3": -3.78, "ωB97M-V": -3.69}, {"member": "Ta(NMe2)5", "note": "0.8 per nm²; Ta bonded to the surface's O at 1.98 Å, with 2 Ta–N bonds much stretched; its class is unchecked against measurements; its own record has a doubt", "r²SCAN+rVV10": -2.38, "rev-vdW-DF2": -1.82, "RPBE-D3": -1.87, "HSE06-D3": -2.69, "ωB97M-V": -2.74}, {"member": "Ta(NtBu)(NEt2)3", "note": "0.6 per nm²; N bonded to the surface's Zr at 2.33 Å; the search also met a lower product of a reaction, at -2.96 eV in r²SCAN+rVV10; its class is unchecked against measurements", "r²SCAN+rVV10": -2.9, "rev-vdW-DF2": -2.24, "RPBE-D3": -2.29, "HSE06-D3": -3.29, "ωB97M-V": -3.31}], "agreement": {"margin": 0.05, "all methods": {"on_each_member's_sign": {"agree": 4, "disagree": 0}, "on_each_pair's_order": {"agree": 5, "disagree": 0, "too_close_to_tell": 1}}, "rev-vdW-DF2 against r²SCAN+rVV10": {"on_each_member's_sign": {"agree": 4, "disagree": 0}, "on_each_pair's_order": {"agree": 5, "disagree": 0, "too_close_to_tell": 1}, "mean_difference": 0.56, "mean_absolute_difference_as_percent_of_the_mean_size": 18.4, "mean_absolute_difference_in_changes_between_members_as_percent_of_their_mean_size": 13.7}, "RPBE-D3 against r²SCAN+rVV10": {"on_each_member's_sign": {"agree": 4, "disagree": 0}, "on_each_pair's_order": {"agree": 5, "disagree": 0, "too_close_to_tell": 1}, "mean_difference": 0.695, "mean_absolute_difference_as_percent_of_the_mean_size": 22.8, "mean_absolute_difference_in_changes_between_members_as_percent_of_their_mean_size": 35.3}, "HSE06-D3 against r²SCAN+rVV10": {"on_each_member's_sign": {"agree": 4, "disagree": 0}, "on_each_pair's_order": {"agree": 5, "disagree": 0, "too_close_to_tell": 1}, "mean_difference": -0.275, "mean_absolute_difference_as_percent_of_the_mean_size": 9.0, "mean_absolute_difference_in_changes_between_members_as_percent_of_their_mean_size": 27.9}, "ωB97M-V against r²SCAN+rVV10": {"on_each_member's_sign": {"agree": 4, "disagree": 0}, "on_each_pair's_order": {"agree": 5, "disagree": 0, "too_close_to_tell": 1}, "mean_difference": -0.29, "mean_absolute_difference_as_percent_of_the_mean_size": 9.5, "mean_absolute_difference_in_changes_between_members_as_percent_of_their_mean_size": 24.7}}}]}